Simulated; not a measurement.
{"series": "Interstitials diffusing along the Σ3 (112)[1-10] symmetric tilt boundary of RhAl (CsCl type)", "what_changes": "the moving element", "about": "These values are gathered from the members' own records, and the series may have further members that aren't given here. A pair of members is compared in the methods that have both. The methods disagree on it if two put it in opposite orders, each by more than any stated margin, and it's otherwise too close to tell if one is within that margin. Signs are counted likewise. A percentage is null where the mean size is within the margin. Agreement between methods doesn't show that they're right.", "quantities": [{"quantity": "migration barrier in the easiest direction, in eV", "methods_and_checks": ["r²SCAN forms and saddles in the DFT code, from a learned potential's search, with the other methods as single points on those structures, scaled to their own lattices. They're at 0 K, with one defect in a small periodic cell. Each migration barrier counts from the lowest state in its own cell, so a boundary that binds the mover can have a higher one than the crystal and still carry more. A migration barrier leaves out the cost of forming the defect. Antisites weren't sought beside a guest, while one of the host's own defects stands for any small group that was found with that atom less or more. Too few measurements could be compared to pass or fail our migration barriers in conducting compounds. The mean error of r²SCAN was 1.56 eV for 3 loosely measured activation energies of guests in films of TiN (205% of their size, with all of ours too high). Such measurements disagree widely, and a film may have open gaps between its grains."], "members": [{"member": "H as an interstitial", "r²SCAN": 0.87, "PBEsol": 0.85, "RPBE": 0.8}, {"member": "B as an interstitial", "r²SCAN": 1.39, "PBEsol": 1.42, "RPBE": 1.29}, {"member": "C as an interstitial", "r²SCAN": 1.63, "PBEsol": 1.56, "RPBE": 1.47}, {"member": "N as an interstitial", "r²SCAN": 1.54, "PBEsol": 1.4, "RPBE": 1.34}, {"member": "O as an interstitial", "r²SCAN": 1.44, "PBEsol": 1.25, "RPBE": 1.28}, {"member": "F as an interstitial", "r²SCAN": 1.23, "PBEsol": 1.15, "RPBE": 1.06}, {"member": "the Al interstitial", "r²SCAN": 0.46, "PBEsol": 0.54, "RPBE": 0.45}, {"member": "the Rh interstitial", "r²SCAN": 0.71, "PBEsol": 0.68, "RPBE": 0.67}], "agreement": {"margin": 0.05, "all methods": {"on_each_member's_sign": {"agree": 8, "disagree": 0}, "on_each_pair's_order": {"agree": 26, "disagree": 0, "too_close_to_tell": 2}}, "PBEsol against r²SCAN": {"on_each_member's_sign": {"agree": 8, "disagree": 0}, "on_each_pair's_order": {"agree": 26, "disagree": 0, "too_close_to_tell": 2}, "mean_difference": -0.0525, "mean_absolute_difference_as_percent_of_the_mean_size": 6.9, "mean_absolute_difference_in_changes_between_members_as_percent_of_their_mean_size": 20.8}, "RPBE against r²SCAN": {"on_each_member's_sign": {"agree": 8, "disagree": 0}, "on_each_pair's_order": {"agree": 26, "disagree": 0, "too_close_to_tell": 2}, "mean_difference": -0.114, "mean_absolute_difference_as_percent_of_the_mean_size": 9.8, "mean_absolute_difference_in_changes_between_members_as_percent_of_their_mean_size": 16.3}}}, {"quantity": "segregation energy of the lowest state, in eV (negative where it's bound)", "methods_and_checks": [{"for": ["H as an interstitial", "C as an interstitial", "N as an interstitial"], "about": "r²SCAN forms and saddles in the DFT code, from a learned potential's search, with the other methods as single points on those structures, scaled to their own lattices. They're at 0 K, with one defect in a small periodic cell. Each migration barrier counts from the lowest state in its own cell, so a boundary that binds the mover can have a higher one than the crystal and still carry more. A migration barrier leaves out the cost of forming the defect. Antisites weren't sought beside a guest, while one of the host's own defects stands for any small group that was found with that atom less or more. Too few measurements could be compared to pass or fail our migration barriers in conducting compounds. The mean error of r²SCAN was 1.56 eV for 3 loosely measured activation energies of guests in films of TiN (205% of their size, with all of ours too high). Such measurements disagree widely, and a film may have open gaps between its grains."}, {"for": ["B as an interstitial", "O as an interstitial", "F as an interstitial", "the Al interstitial", "the Rh interstitial"], "about": "r²SCAN forms and saddles in the DFT code, from a learned potential's search, with the other methods as single points on those structures, scaled to their own lattices. They're at 0 K, with one defect in a small periodic cell. Each migration barrier counts from the lowest state in its own cell, so a boundary that binds the mover can have a higher one than the crystal and still carry more. A migration barrier leaves out the cost of forming the defect. Antisites weren't sought beside a guest, while one of the host's own defects stands for any small group that was found with that atom less or more. Too few measurements could be compared to pass or fail our migration barriers in conducting compounds. The mean error of r²SCAN was 1.56 eV for 3 loosely measured activation energies of guests in films of TiN (205% of their size, with all of ours too high). Such measurements disagree widely, and a film may have open gaps between its grains. The perfect crystal's energy, from which a segregation energy counts, is corrected to a cell of 432 sites, by r²SCAN's change there, in every method. "}], "members": [{"member": "H as an interstitial", "r²SCAN": -1.02, "PBEsol": -0.97, "RPBE": -0.93}, {"member": "B as an interstitial", "r²SCAN": -2.22, "PBEsol": -2.22, "RPBE": -1.99}, {"member": "C as an interstitial", "r²SCAN": -2.05, "PBEsol": -1.91, "RPBE": -1.81}, {"member": "N as an interstitial", "r²SCAN": -2.07, "PBEsol": -1.99, "RPBE": -1.84}, {"member": "O as an interstitial", "r²SCAN": -1.61, "PBEsol": -1.56, "RPBE": -1.43}, {"member": "F as an interstitial", "r²SCAN": -1.49, "PBEsol": -1.5, "RPBE": -1.36}, {"member": "the Al interstitial", "r²SCAN": -2.78, "PBEsol": -2.67, "RPBE": -2.46}, {"member": "the Rh interstitial", "r²SCAN": -2.41, "PBEsol": -2.24, "RPBE": -2.13}], "agreement": {"margin": 0.05, "all methods": {"on_each_member's_sign": {"agree": 8, "disagree": 0}, "on_each_pair's_order": {"agree": 26, "disagree": 0, "too_close_to_tell": 2}}, "PBEsol against r²SCAN": {"on_each_member's_sign": {"agree": 8, "disagree": 0}, "on_each_pair's_order": {"agree": 26, "disagree": 0, "too_close_to_tell": 2}, "mean_difference": 0.0737, "mean_absolute_difference_as_percent_of_the_mean_size": 3.9, "mean_absolute_difference_in_changes_between_members_as_percent_of_their_mean_size": 11.6}, "RPBE against r²SCAN": {"on_each_member's_sign": {"agree": 8, "disagree": 0}, "on_each_pair's_order": {"agree": 27, "disagree": 0, "too_close_to_tell": 1}, "mean_difference": 0.212, "mean_absolute_difference_as_percent_of_the_mean_size": 10.9, "mean_absolute_difference_in_changes_between_members_as_percent_of_their_mean_size": 13.5}}}, {"quantity": "migration barrier in the easiest direction less the perfect crystal's, in eV", "methods_and_checks": ["r²SCAN forms and saddles in the DFT code, from a learned potential's search, with the other methods as single points on those structures, scaled to their own lattices. They're at 0 K, with one defect in a small periodic cell. Each migration barrier counts from the lowest state in its own cell, so a boundary that binds the mover can have a higher one than the crystal and still carry more. A migration barrier leaves out the cost of forming the defect. Antisites weren't sought beside a guest, while one of the host's own defects stands for any small group that was found with that atom less or more. Too few measurements could be compared to pass or fail our migration barriers in conducting compounds. The mean error of r²SCAN was 1.56 eV for 3 loosely measured activation energies of guests in films of TiN (205% of their size, with all of ours too high). Such measurements disagree widely, and a film may have open gaps between its grains."], "members": [{"member": "H as an interstitial", "r²SCAN": 0.53, "PBEsol": 0.49, "RPBE": 0.46}, {"member": "B as an interstitial", "r²SCAN": 0.75, "PBEsol": 0.86, "RPBE": 0.7}, {"member": "C as an interstitial", "r²SCAN": 1.06, "PBEsol": 1.03, "RPBE": 0.99}, {"member": "N as an interstitial", "r²SCAN": 1.3, "PBEsol": 1.28, "RPBE": 1.18}, {"member": "O as an interstitial", "r²SCAN": 0.99, "PBEsol": 0.99, "RPBE": 0.9}, {"member": "F as an interstitial", "r²SCAN": 0.56, "PBEsol": 0.66, "RPBE": 0.53}, {"member": "the Al interstitial", "r²SCAN": 0.27, "PBEsol": 0.35, "RPBE": 0.27}, {"member": "the Rh interstitial", "r²SCAN": 0.16, "PBEsol": 0.14, "RPBE": 0.19}], "agreement": {"margin": 0.05, "all methods": {"on_each_member's_sign": {"agree": 8, "disagree": 0}, "on_each_pair's_order": {"agree": 26, "disagree": 0, "too_close_to_tell": 2}}, "PBEsol against r²SCAN": {"on_each_member's_sign": {"agree": 8, "disagree": 0}, "on_each_pair's_order": {"agree": 26, "disagree": 0, "too_close_to_tell": 2}, "mean_difference": 0.0225, "mean_absolute_difference_as_percent_of_the_mean_size": 7.1, "mean_absolute_difference_in_changes_between_members_as_percent_of_their_mean_size": 15.0}, "RPBE against r²SCAN": {"on_each_member's_sign": {"agree": 8, "disagree": 0}, "on_each_pair's_order": {"agree": 27, "disagree": 0, "too_close_to_tell": 1}, "mean_difference": -0.05, "mean_absolute_difference_as_percent_of_the_mean_size": 8.2, "mean_absolute_difference_in_changes_between_members_as_percent_of_their_mean_size": 12.1}}}, {"quantity": "activation energy of that mover's dilute flux in the easiest direction less the perfect crystal's, in eV (with the segregation energy counted)", "methods_and_checks": [{"for": ["H as an interstitial", "C as an interstitial", "N as an interstitial"], "about": "r²SCAN forms and saddles in the DFT code, from a learned potential's search, with the other methods as single points on those structures, scaled to their own lattices. They're at 0 K, with one defect in a small periodic cell. Each migration barrier counts from the lowest state in its own cell, so a boundary that binds the mover can have a higher one than the crystal and still carry more. A migration barrier leaves out the cost of forming the defect. Antisites weren't sought beside a guest, while one of the host's own defects stands for any small group that was found with that atom less or more. Too few measurements could be compared to pass or fail our migration barriers in conducting compounds. The mean error of r²SCAN was 1.56 eV for 3 loosely measured activation energies of guests in films of TiN (205% of their size, with all of ours too high). Such measurements disagree widely, and a film may have open gaps between its grains."}, {"for": ["B as an interstitial", "O as an interstitial", "F as an interstitial", "the Al interstitial", "the Rh interstitial"], "about": "r²SCAN forms and saddles in the DFT code, from a learned potential's search, with the other methods as single points on those structures, scaled to their own lattices. They're at 0 K, with one defect in a small periodic cell. Each migration barrier counts from the lowest state in its own cell, so a boundary that binds the mover can have a higher one than the crystal and still carry more. A migration barrier leaves out the cost of forming the defect. Antisites weren't sought beside a guest, while one of the host's own defects stands for any small group that was found with that atom less or more. Too few measurements could be compared to pass or fail our migration barriers in conducting compounds. The mean error of r²SCAN was 1.56 eV for 3 loosely measured activation energies of guests in films of TiN (205% of their size, with all of ours too high). Such measurements disagree widely, and a film may have open gaps between its grains. The perfect crystal's energy, from which a segregation energy counts, is corrected to a cell of 432 sites, by r²SCAN's change there, in every method. "}], "members": [{"member": "H as an interstitial", "r²SCAN": -0.49, "PBEsol": -0.48, "RPBE": -0.46}, {"member": "B as an interstitial", "r²SCAN": -1.47, "PBEsol": -1.36, "RPBE": -1.29}, {"member": "C as an interstitial", "r²SCAN": -0.98, "PBEsol": -0.88, "RPBE": -0.82}, {"member": "N as an interstitial", "r²SCAN": -0.77, "PBEsol": -0.72, "RPBE": -0.65}, {"member": "O as an interstitial", "r²SCAN": -0.62, "PBEsol": -0.57, "RPBE": -0.53}, {"member": "F as an interstitial", "r²SCAN": -0.93, "PBEsol": -0.85, "RPBE": -0.84}, {"member": "the Al interstitial", "r²SCAN": -2.52, "PBEsol": -2.32, "RPBE": -2.19}, {"member": "the Rh interstitial", "r²SCAN": -2.26, "PBEsol": -2.1, "RPBE": -1.94}], "agreement": {"margin": 0.05, "all methods": {"on_each_member's_sign": {"agree": 8, "disagree": 0}, "on_each_pair's_order": {"agree": 27, "disagree": 0, "too_close_to_tell": 1}}, "PBEsol against r²SCAN": {"on_each_member's_sign": {"agree": 8, "disagree": 0}, "on_each_pair's_order": {"agree": 27, "disagree": 0, "too_close_to_tell": 1}, "mean_difference": 0.095, "mean_absolute_difference_as_percent_of_the_mean_size": 7.6, "mean_absolute_difference_in_changes_between_members_as_percent_of_their_mean_size": 8.5}, "RPBE against r²SCAN": {"on_each_member's_sign": {"agree": 8, "disagree": 0}, "on_each_pair's_order": {"agree": 27, "disagree": 0, "too_close_to_tell": 1}, "mean_difference": 0.165, "mean_absolute_difference_as_percent_of_the_mean_size": 13.1, "mean_absolute_difference_in_changes_between_members_as_percent_of_their_mean_size": 14.5}}}]}